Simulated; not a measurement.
{"formula": "MnThTe3", "space_group": "Cmcm", "property": "orbital make-up of the electronic states", "method": {"name": "r²SCAN+rVV10, with Löwdin's projections of the states", "program": "our DFT code", "known_error": "In our tests on 61 crystals, our DFT code and VASP agreed within 0.05 eV on a centre and 1 point on a share nine times in ten, but another choice of orbitals often changes a share by 10 to 60% of itself, and typically moves a centre by 0.1 eV, or by 0.3 for an early metal's d and 0.7 for a metal's p."}, "notes": ["Our DFT code projects the states on free atoms' orbitals, made orthogonal by Löwdin's method, and our own script averages over energy, so counts and shares are approximate.", "A shell's centre is the mean energy of the middle 80% of its filled states, over all its element's atoms, and its marks are the means around their 10% and 90% points. Its count includes its share of the bonds, so a formally empty shell has one too.", "Energies are from the valence-band top, and states are counted down to −12 eV, or −17 for Th 6d, Te 5s and Te 5p. A shell may have gaps between its marks, so its centre is a mean and needn't be a level. Weight in a distant band can pull a mark far out, and the centre too.", "The shares of the highest filled and the lowest empty state are means over any states that are degenerate with them. Those within 0.3 eV can differ, since a flatter band nearby can outweigh that state.", "In reality the 5f states of Th are much changed by spin–orbit coupling and by correlation, which are left out, so their figures are only a rough guide.", "The rest of the states lies in shells that aren't named, such as most elements' outer s, or in no orbital, as between the atoms. Most metals' empty p shells aren't projected on, so their neighbours' counts and shares take in part of that weight.", "The d shell of Th is wide enough to take in part of the neighbours' states, so its weight in the filled states can be too high.", "The f shell of Th is empty in the free atom, so its count is mixed in from other states, and its weight in the filled states depends much on the projection.", "r²SCAN puts the empty f levels of Th too low, so their share of the lowest empty states can be too high.", "The remaining notes are on the crystal's structure and ground state.", "Without a U, the gap in r²SCAN+rVV10 of a compound with moments on an open d shell can be several times too narrow.", "With spin–orbit coupling a gap in r²SCAN+rVV10 is usually too narrow, so it needn't be nearer the real one than the gap without.", "r²SCAN+rVV10 can choose the wrong magnetic order, or give one to a crystal that really has none."], "caution": "The crystal's structure or ground state is in some doubt; see the notes after the results.", "structure": {"cell": {"a": 4.295, "b": 13.674, "c": 10.011}, "sites": [["Mn", "4a", 0, 0, 0], ["Th", "4c", 0, 0.2484, 0.25], ["Te", "4c", 0, 0.9187, 0.25], ["Te", "8f", 0, 0.3565, 0.5557]], "relaxed_in": "r²SCAN+rVV10", "starting_structure": "a guess, made by putting other elements into another crystal's structure, and relaxing or resizing it with learned potentials"}, "values": {"filled_shells": {"Mn 3d": {"electrons_per_atom": 5.4, "centre_eV": -3.69, "lower_mark_eV": -4.6, "upper_mark_eV": -1.8}, "Th 6d": {"electrons_per_atom": 2.5, "centre_eV": null, "lower_mark_eV": null, "upper_mark_eV": -1.3}, "Th 5f": {"electrons_per_atom": 0.6, "centre_eV": -2.0, "lower_mark_eV": -5.1, "upper_mark_eV": -0.7}, "Te 5s": {"electrons_per_atom": 1.7, "centre_eV": -11.25, "lower_mark_eV": -11.9, "upper_mark_eV": -9.5}, "Te 5p": {"electrons_per_atom": 4.6, "centre_eV": -2.9, "lower_mark_eV": -4.8, "upper_mark_eV": -1.1}}, "shares_within_0.3_eV_of_the_valence_band_top_percent": {"Te 5p": 86, "Th 5f": 5, "Mn 3d": 2, "Th 6d": 2, "Te 5s": 1, "the rest": 4}, "shares_within_0.3_eV_of_the_conduction_band_bottom_percent": {"Th 6d": 44, "Mn 3d": 23, "Th 5f": 13, "Te 5p": 11, "Te 5s": 1, "the rest": 9}, "shares_of_the_highest_filled_state_percent": {"Te 5p": 95, "Th 5f": 1, "the rest": 3}, "shares_of_the_lowest_empty_state_percent": {"Th 6d": 44, "Mn 3d": 26, "Te 5p": 12, "Th 5f": 9, "Te 5s": 1, "the rest": 9}}, "ground_state": {"method": "r²SCAN+rVV10", "program": "our DFT code", "energy_above_hull_meV_per_atom": 0, "magnetic_order": "antiferromagnetic"}, "notes_on_the_results": {"notes": ["Part of Th 6d lies far down, among the s bands, which pull its lower mark down to −10.2 eV, and can pull its centre too, which comes out at −3.61 eV, so neither is given as a value.", "These states are calculated without spin–orbit coupling, which would split Te 5p, Th 5f and Th 6d, and could mix or swap the make-up of the band edges.", "The remaining notes are on the crystal's structure and ground state.", "The ground state's band edges weren't searched for again with spin–orbit coupling, so its gap with that may be too wide."]}, "run_times": {"this_property": ["Our DFT code, r²SCAN+rVV10 single point with density of states (20 atoms, 60 k-points, 336-point k-mesh for the density of states, spin-polarised): 4.5 min on 16 vCPUs (Intel Xeon)."]}}